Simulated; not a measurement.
{"series": "Adsorption of the compounds M(NMe2)4 on bare NiSi(010), in the setting Pnma, whose b is the shortest axis", "what_changes": "the central atom M", "about": "These values are gathered from the members' own records, and the series may have further members that aren't given here. A pair of members is compared in the methods that have both. The methods disagree on it if two put it in opposite orders, each by more than any stated margin, and it's otherwise too close to tell if one is within that margin. Signs are counted likewise. A percentage is null where the mean size is within the margin. Agreement between methods doesn't show that they're right.", "quantities": [{"quantity": "adsorption energy, in eV", "methods_and_checks": ["Plane-wave PAW DFT, with one adsorbate in a periodic slab's cell. A learned potential proposed the poses, r²SCAN+rVV10 relaxed the best, and the other functionals took its lowest structure, which they relaxed again on metals and left as it was elsewhere, so another form may be lower in them. Each value is for the lowest structure found in which the adsorbate stays whole, counted from the clean slab and the free adsorbate, and is negative for binding. A member that reacted in every start, or in effect in its lowest structure, is missing. Reactions weren't searched for and no barrier was calculated, so a member with no remark on a lower product may be only metastable too. Members can also differ in their cell, as each one's coverage shows, and unlike surfaces in their slab's thickness and in how fully they're ended."], "members": [{"member": "Ti(NMe2)4", "note": "0.4 per nm²; N bonded to the surface's Si at 1.86 Å, with 2 Ti–N bonds much stretched; counted from a metastable form of the clean slab; its class is unchecked against measurements; its own record has a doubt", "r²SCAN+rVV10": -3.08, "rev-vdW-DF2": -2.56, "vdW-DF2": -1.38}, {"member": "Zr(NMe2)4", "note": "0.4 per nm²; Zr bonded to the surface's Ni at 2.98 Å, with 2 Zr–N bonds much stretched; counted from a metastable form of the clean slab; its class is unchecked against measurements; its own record has a doubt", "r²SCAN+rVV10": -3.88, "rev-vdW-DF2": -3.33, "vdW-DF2": -1.98}, {"member": "Sn(NMe2)4", "note": "0.4 per nm²; N bonded to the surface's Ni at 2.01 Å; counted from a metastable form of the clean slab; the search also met a lower product of a reaction, at -5.66 eV in r²SCAN+rVV10; its class is unchecked against measurements", "r²SCAN+rVV10": -2.73, "rev-vdW-DF2": -2.43, "vdW-DF2": -1.26}, {"member": "Hf(NMe2)4", "note": "0.4 per nm²; Hf bonded to the surface's Ni at 2.99 Å, with 1 Hf–N bond much stretched; counted from a metastable form of the clean slab; its class is unchecked against measurements; its own record has a doubt", "r²SCAN+rVV10": -3.73, "rev-vdW-DF2": -3.18, "vdW-DF2": -1.83}], "agreement": {"margin": 0.05, "all methods": {"on_each_member's_sign": {"agree": 4, "disagree": 0}, "on_each_pair's_order": {"agree": 6, "disagree": 0}}, "rev-vdW-DF2 against r²SCAN+rVV10": {"on_each_member's_sign": {"agree": 4, "disagree": 0}, "on_each_pair's_order": {"agree": 6, "disagree": 0}, "mean_difference": 0.48, "mean_absolute_difference_as_percent_of_the_mean_size": 14.3, "mean_absolute_difference_in_changes_between_members_as_percent_of_their_mean_size": 19.0}, "vdW-DF2 against r²SCAN+rVV10": {"on_each_member's_sign": {"agree": 4, "disagree": 0}, "on_each_pair's_order": {"agree": 6, "disagree": 0}, "mean_difference": 1.74, "mean_absolute_difference_as_percent_of_the_mean_size": 51.9, "mean_absolute_difference_in_changes_between_members_as_percent_of_their_mean_size": 36.3}}}]}